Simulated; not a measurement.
{"material": "Pa-3 CuS₂(100) on I-42d ZnSnSb₂(100)", "family": "metals on semiconductors and insulators", "design": {"substrate": "ZnSnSb2", "film": "CuS2", "fit": 1}, "method": "One abrupt interface between two stoichiometric slabs in vacuum, at 0 K, with the film strained to the substrate. Indices are on the axes of each space group's standard setting. Each crystal was relaxed beforehand in r²SCAN+rVV10 in VASP. The learned potential PET-MAD ranked its faces and endings, and with D3 chose the arrangement, and but for magnetic metals and some other magnets set the film's thinning and inner displacements and each slab's far face, which DFT holds as they are. r²SCAN+rVV10 in our DFT code (PAW, 480 eV, dipole correction) relaxed up to 6 Å on each side of the interface, and the same atoms of each slab alone, for up to three pairs of endings. The values are those of the pair with the highest work of separation less the cost of its two cuts, which is the potential's less what the bare slabs gain in DFT. Band edges are those of the unstrained bulk crystals in HSE06, plus any spin–orbit shift from r²SCAN in VASP, lined up by the atoms' potentials in each slab's middle, and followed to the interface along any field there.", "check_against_measurements": {"summary": "The barriers were compared with published measurements on 249 pairs, whatever face was measured and with a pair's two barriers related by its measured gap, and were 0.45 eV off for electrons and 0.53 for holes (root mean square), with the largest misses on wide gaps. Their differences between two substrates under one metal beat predicting none, though for electrons only narrowly without the gaps of over 5 eV, but those between two metals on one substrate didn't: they were 0.44 eV off against 0.38, though 70% of those measured at 0.2 eV or more had the right sign. The works were compared with those of 62 pairs, mostly from liquid drops on ceramics or glass and then raised by 28% (the median by which the solid metals' calculated surface energies exceed their liquids' measured surface tensions), and were 0.76 J/m² too high on average, most of all on nitrides, SiC and diamond, and their differences were worse than predicting none (1.04 against 0.54 J/m²). The dipole is unchecked. Where two metals' barriers were calculated to differ by 0.65 eV or more, the measured difference was typically a third of that, so a ranking of metals is the calculation's, and may not hold in real contacts. The 25 electron barriers that were calculated at 0.6 eV or less, with 1.5 eV or more for holes, were 0.5 eV too low on average. About a fifth of the library was added after this comparison: most of its magnets, ordered alloys and semimetals, every crystal of over 24 atoms, and those with Pr, Nd or a noble gas. Eleven electron barriers with those metals, seven of them Cr's, were then 0.77 eV off, or 0.43 without Cr on BN, which was 2.2 eV too low. Three more were stopped unfinished.", "properties": {"electron barrier": {"bar": "missed, with an error in a change of substrate of 0.63 eV, against a bar of 0.40 and 1.31 for predicting no change", "least_change_taken_as_resolved": "0.65 eV"}, "hole barrier": {"bar": "missed, with an error in a change of substrate of 0.80 eV, against a bar of 0.40 and 1.71 for predicting no change", "least_change_taken_as_resolved": "0.8 eV"}}, "failed": {"a barrier's change between two metals on one substrate": "an error of 0.44 eV, against a bar of 0.40 and 0.38 for predicting no change", "work of separation": "an error in a change of 1.04 J/m², against a bar of 0.45 and 0.54 for predicting no change"}}, "warnings": ["Nothing tests how far the two crystals would react in time, or whether this interface could be grown. Other faces, endings or oxygen contents can give very different values."], "caution": "Some of these results are doubtful; see the notes after them.", "substrate": {"formula": "ZnSnSb2", "space_group": "I-42d", "lattice_lengths_A": [6.287, 6.287, 12.616], "face": "(100)", "cells_in_the_ending": 1, "outer_planes_before_relaxing": "Sb₂, Zn₂Sn₂ at 1.7 Å (the cut goes through a plane of Sb₃, and leaves it partly filled, with Sb₂)", "on_the_relaxed_bare_face": "each element's outermost atom lies at a depth of 0.0 Å for Sb, 1.7 Å for Sn and 1.8 Å for Zn", "hse06_gap_eV": 0.36, "r2scan_rvv10_gap_without_spin_orbit_coupling_eV": 0.23, "spin_orbit_coupling_included": true, "bare_ionisation_energy_eV": 4.48, "bare_electron_affinity_eV": 4.11}, "film": {"formula": "CuS2", "space_group": "Pa-3", "lattice_lengths_A": [5.761, 5.761, 5.761], "face": "(100)", "cells_in_the_ending": 1, "outer_planes_before_relaxing": "S₂, Cu₂ at 0.6 Å, S₂ at 1.2 Å, S₂ at 2.9 Å", "on_the_relaxed_bare_face": "each element's outermost atom lies at a depth of 0.0 Å for S and 0.8 Å for Cu", "note": "The lattice lengths are the unstrained crystal's, and the bare levels the strained film's.", "bare_work_function_eV": 5.21}, "fit": "5 cells of CuS₂(100) on 2 of ZnSnSb₂(100), with [02-1] along [010], in 158.6 Å² and 232 atoms; the film is strained by −2.1% and −2.4% in the plane and +3.6% along its normal", "values": {"electron_barrier_eV": 0.36, "hole_barrier_eV": 0.0, "work_of_separation_J_per_m2": 0.4, "shortest_distance_across_A": 2.38, "interface_dipole_eV": 0.73}, "standard_errors": {}, "definitions": {"electron_barrier_eV": "The substrate's conduction edge less the Fermi level.", "hole_barrier_eV": "The Fermi level less the substrate's valence edge.", "work_of_separation_J_per_m2": "The energy to part the interface into two relaxed slabs, with the film still strained.", "shortest_distance_across_A": "The shortest distance between an atom of the substrate and one of the film.", "interface_dipole_eV": "How far joining raises the film's levels against the substrate's, from where a common vacuum level puts them."}, "search": ["the learned potential PET-MAD, with D3's dispersion, relaxed 32 placings, and has a work of separation of 0.46 J/m² for this one", "ZnSnSb₂ ends, before relaxing and in one cell of its face, in Sb₂, Zn₂Sn₂ at 1.7 Å (the cut goes through a plane of Sb₃, and leaves it partly filled, with Sb₂)", "CuS₂ ends, before relaxing and in one cell of its face, in S₂, Cu₂ at 0.6 Å, S₂ at 1.2 Å, S₂ at 2.9 Å"], "other_endings": [], "bonding": "shortest distance across 2.38 Å (S–Zn, the film's atom first); contacts within 1.17 times their covalent radii and 0.7 Å of both atoms' shortest: S–Zn 1.9 per nm² at 2.38–2.47 Å, S–Sb 1.3 per nm² at 2.51–2.62 Å, Cu–Sb 1.3 per nm² at 2.67–2.79 Å", "structure": {"cell_A": [[12.574, 0.0, 0.0], [0.0, 12.616, 0.0], [0.0, 0.0, 48.0]], "symbols": "Sb Sb Zn Zn Sn Sn Sb Sb Sb Sb Zn Zn Sn Sn Sb Sb Sb Sb Zn Zn Sn Sn Sb Sb Sb Sb Zn Zn Sn Sn Sb Sb Sb Sb Zn Zn Sn Sn Sb Sb Sb Sb Zn Zn Sn Sn Sb Sb Sb Sb Zn Zn Sn Sn Sb Sb Sb Sb Zn Zn Sn Sn Sb Sb Sb Sb Zn Zn Sn Sn Sb Sb Sb Sb Zn Zn Sn Sn Sb Sb Sb Sb Zn Zn Sn Sn Sb Sb Sb Sb Zn Zn Sn Sn Sb Sb Sb Sb Zn Zn Sn Sn Sb Sb Sb Sb Zn Zn Sn Sn Sb Sb S S Cu Cu S S S S Cu Cu S S S S Cu Cu S S S S Cu Cu S S S S Cu Cu S S S S Cu Cu S S S S Cu Cu S S S S Cu Cu S S S S Cu Cu S S S S Cu Cu S S S S Cu Cu S S S S Cu Cu S S S S Cu Cu S S S S Cu Cu S S S S Cu Cu S S S S Cu Cu S S S S Cu Cu S S S S Cu Cu S S S S Cu Cu S S S S Cu Cu S S", "substrate_atoms": 112, "positions_from_the_learned_potential_A": [[5.5, 4.49, 7.34], [1.2, 2.34, 7.3], [2.34, 8.56, 9.42], [0.42, 0.64, 9.13], [3.28, 3.42, 8.97], [0.52, 6.52, 9.04], [1.5, 11.02, 10.21], [4.62, 7.72, 10.47], [4.75, 1.57, 10.55], [1.66, 4.73, 10.88], [12.54, 3.11, 12.09], [3.2, 6.33, 12.17], [12.51, 9.46, 12.04], [3.09, 12.53, 12.08], [4.72, 4.73, 13.5], [1.4, 1.58, 13.67], [1.74, 7.88, 13.67], [4.72, 11.04, 13.84], [3.14, 9.46, 15.24], [0.0, 0.0, 15.24], [3.14, 3.15, 15.24], [0.0, 6.31, 15.24], [1.57, 11.04, 16.65], [4.55, 7.88, 16.82], [4.88, 1.58, 16.82], [1.57, 4.73, 16.98], [0.0, 3.15, 18.39], [3.14, 6.31, 18.39], [0.0, 9.46, 18.39], [3.14, 0.0, 18.39], [4.72, 4.73, 19.79], [1.4, 1.58, 19.96], [1.74, 7.88, 19.96], [4.72, 11.04, 20.13], [3.14, 9.46, 21.53], [0.0, 0.0, 21.53], [3.14, 3.15, 21.53], [0.0, 6.31, 21.53], [1.57, 11.04, 22.93], [4.55, 7.88, 23.1], [4.88, 1.58, 23.1], [1.57, 4.73, 23.27], [0.03, 3.1, 24.61], [3.09, 6.38, 24.65], [0.08, 9.44, 24.74], [3.21, 12.54, 24.61], [4.85, 4.92, 25.94], [1.49, 1.52, 26.11], [1.77, 7.84, 26.42], [4.76, 10.98, 26.37], [3.49, 9.27, 27.92], [12.29, 0.32, 27.57], [2.9, 3.56, 27.42], [12.02, 6.66, 27.62], [5.03, 2.19, 28.67], [0.51, 4.29, 28.99], [11.79, 4.49, 7.34], [7.48, 2.34, 7.3], [8.62, 8.56, 9.42], [6.7, 0.64, 9.13], [9.57, 3.42, 8.97], [6.81, 6.52, 9.04], [7.79, 11.02, 10.21], [10.91, 7.72, 10.47], [11.04, 1.57, 10.55], [7.94, 4.73, 10.88], [6.25, 3.11, 12.09], [9.48, 6.33, 12.17], [6.22, 9.46, 12.04], [9.37, 12.53, 12.08], [11.0, 4.73, 13.5], [7.69, 1.58, 13.67], [8.03, 7.88, 13.67], [11.0, 11.04, 13.84], [9.43, 9.46, 15.24], [6.29, 0.0, 15.24], [9.43, 3.15, 15.24], [6.29, 6.31, 15.24], [7.86, 11.04, 16.65], [10.83, 7.88, 16.82], [11.17, 1.58, 16.82], [7.86, 4.73, 16.98], [6.29, 3.15, 18.39], [9.43, 6.31, 18.39], [6.29, 9.46, 18.39], [9.43, 0.0, 18.39], [11.0, 4.73, 19.79], [7.69, 1.58, 19.96], [8.03, 7.88, 19.96], [11.0, 11.04, 20.13], [9.43, 9.46, 21.53], [6.29, 0.0, 21.53], [9.43, 3.15, 21.53], [6.29, 6.31, 21.53], [7.86, 11.04, 22.93], [10.83, 7.88, 23.1], [11.17, 1.58, 23.1], [7.86, 4.73, 23.27], [6.3, 3.09, 24.68], [9.26, 6.44, 24.63], [6.41, 9.4, 24.71], [9.5, 12.48, 24.73], [10.99, 4.84, 25.69], [7.62, 1.34, 26.25], [7.99, 7.82, 26.52], [11.03, 10.86, 26.61], [10.1, 8.66, 27.98], [6.21, 12.38, 28.04], [9.15, 3.46, 27.3], [5.49, 7.15, 27.89], [11.08, 2.21, 28.87], [6.79, 4.52, 28.64], [6.02, 1.48, 40.7], [3.31, 12.3, 40.7], [8.85, 11.94, 39.9], [4.92, 10.76, 39.9], [6.53, 12.45, 39.61], [9.24, 1.63, 39.6], [6.7, 2.85, 37.66], [4.0, 1.06, 37.66], [7.48, 9.43, 37.14], [6.26, 0.58, 37.14], [5.78, 10.96, 36.52], [8.5, 0.13, 36.52], [6.0, 1.37, 34.75], [3.27, 12.17, 34.72], [8.79, 11.94, 34.06], [5.03, 10.69, 34.32], [6.51, 12.38, 33.61], [9.24, 1.59, 33.56], [6.67, 2.9, 31.82], [4.02, 0.86, 31.79], [7.36, 9.55, 31.3], [6.33, 0.58, 31.43], [5.92, 11.05, 30.04], [8.46, 0.24, 30.52], [8.53, 6.52, 40.7], [5.83, 4.73, 40.7], [11.37, 4.37, 39.9], [7.43, 3.19, 39.9], [9.05, 4.88, 39.61], [11.76, 6.68, 39.6], [9.22, 7.89, 37.66], [6.51, 6.1, 37.66], [10.0, 1.86, 37.14], [8.77, 5.63, 37.14], [8.29, 3.39, 36.52], [11.02, 5.17, 36.52], [8.47, 6.49, 34.76], [5.76, 4.67, 34.78], [11.27, 4.39, 34.2], [7.49, 3.14, 34.16], [9.0, 4.89, 33.64], [11.71, 6.68, 33.63], [9.1, 8.0, 31.43], [6.52, 6.18, 31.72], [10.04, 1.84, 31.28], [8.8, 5.72, 31.45], [8.23, 3.52, 30.65], [10.98, 5.3, 30.75], [0.99, 4.0, 40.7], [10.86, 2.2, 40.7], [3.82, 1.85, 39.9], [12.46, 0.67, 39.9], [1.5, 2.36, 39.61], [4.21, 4.16, 39.6], [1.67, 5.37, 37.66], [11.54, 3.58, 37.66], [2.45, 11.95, 37.14], [1.23, 3.1, 37.14], [0.75, 0.86, 36.52], [3.47, 2.65, 36.52], [0.97, 3.9, 34.75], [10.81, 2.09, 34.74], [3.75, 1.82, 34.17], [12.54, 0.55, 34.07], [1.48, 2.3, 33.6], [4.18, 4.11, 33.66], [1.76, 5.31, 31.76], [11.42, 3.66, 31.93], [2.38, 11.87, 31.2], [1.12, 3.08, 31.4], [0.81, 0.88, 30.55], [3.58, 2.52, 30.68], [3.5, 9.05, 40.7], [0.8, 7.25, 40.7], [6.34, 6.89, 39.9], [2.4, 5.71, 39.9], [4.02, 7.41, 39.61], [6.73, 9.2, 39.6], [4.19, 10.42, 37.66], [1.48, 8.63, 37.66], [4.97, 4.38, 37.14], [3.74, 8.15, 37.14], [3.26, 5.91, 36.52], [5.99, 7.7, 36.52], [3.47, 8.98, 34.66], [0.74, 7.2, 34.75], [6.22, 6.93, 34.12], [2.46, 5.67, 34.11], [3.98, 7.4, 33.49], [6.66, 9.21, 33.54], [3.93, 10.32, 30.07], [1.42, 8.6, 31.58], [4.93, 4.46, 31.49], [3.68, 8.07, 31.2], [3.33, 5.82, 30.52], [5.95, 7.79, 30.61], [11.05, 11.57, 40.7], [8.34, 9.77, 40.7], [1.31, 9.42, 39.9], [9.95, 8.23, 39.9], [11.56, 9.93, 39.61], [1.7, 11.73, 39.6], [11.73, 0.32, 37.66], [9.03, 11.15, 37.66], [12.51, 6.91, 37.14], [11.29, 10.67, 37.14], [10.81, 8.43, 36.52], [0.96, 10.22, 36.52], [11.03, 11.46, 34.71], [8.28, 9.72, 34.68], [1.23, 9.41, 34.05], [9.99, 8.2, 34.18], [11.52, 9.87, 33.55], [1.75, 11.61, 33.49], [11.8, 0.29, 31.73], [8.98, 11.22, 31.63], [12.57, 6.82, 31.49], [11.27, 10.69, 31.31], [10.67, 8.66, 30.29], [0.85, 10.21, 30.45]], "relaxed_positions_A": [[5.5, 4.49, 7.34], [1.2, 2.34, 7.3], [2.34, 8.56, 9.42], [0.42, 0.64, 9.13], [3.28, 3.42, 8.97], [0.52, 6.52, 9.04], [1.5, 11.02, 10.21], [4.62, 7.72, 10.47], [4.75, 1.57, 10.55], [1.66, 4.73, 10.88], [12.54, 3.11, 12.09], [3.2, 6.33, 12.17], [12.51, 9.46, 12.04], [3.09, 12.53, 12.08], [4.72, 4.73, 13.5], [1.4, 1.58, 13.67], [1.74, 7.88, 13.67], [4.72, 11.04, 13.84], [3.14, 9.46, 15.24], [0.0, 0.0, 15.24], [3.14, 3.15, 15.24], [0.0, 6.31, 15.24], [1.57, 11.04, 16.65], [4.55, 7.88, 16.82], [4.88, 1.58, 16.82], [1.57, 4.73, 16.98], [0.0, 3.15, 18.39], [3.14, 6.31, 18.39], [0.0, 9.46, 18.39], [3.14, 0.0, 18.39], [4.72, 4.73, 19.79], [1.4, 1.58, 19.96], [1.74, 7.88, 19.96], [4.72, 11.04, 20.13], [3.14, 9.46, 21.53], [0.0, 0.0, 21.53], [3.14, 3.15, 21.53], [0.0, 6.31, 21.53], [1.57, 11.04, 22.93], [4.55, 7.88, 23.1], [4.88, 1.58, 23.1], [1.57, 4.73, 23.27], [0.04, 3.09, 24.62], [3.08, 6.4, 24.65], [0.09, 9.42, 24.72], [3.19, 12.56, 24.62], [4.86, 4.94, 25.93], [1.49, 1.53, 26.14], [1.74, 7.83, 26.43], [4.72, 10.97, 26.36], [3.5, 9.23, 27.92], [12.21, 0.34, 27.5], [2.86, 3.62, 27.44], [11.98, 6.63, 27.58], [5.0, 2.22, 28.67], [0.48, 4.34, 29.06], [11.79, 4.49, 7.34], [7.48, 2.34, 7.3], [8.62, 8.56, 9.42], [6.7, 0.64, 9.13], [9.57, 3.42, 8.97], [6.81, 6.52, 9.04], [7.79, 11.02, 10.21], [10.91, 7.72, 10.47], [11.04, 1.57, 10.55], [7.94, 4.73, 10.88], [6.25, 3.11, 12.09], [9.48, 6.33, 12.17], [6.22, 9.46, 12.04], [9.37, 12.53, 12.08], [11.0, 4.73, 13.5], [7.69, 1.58, 13.67], [8.03, 7.88, 13.67], [11.0, 11.04, 13.84], [9.43, 9.46, 15.24], [6.29, 0.0, 15.24], [9.43, 3.15, 15.24], [6.29, 6.31, 15.24], [7.86, 11.04, 16.65], [10.83, 7.88, 16.82], [11.17, 1.58, 16.82], [7.86, 4.73, 16.98], [6.29, 3.15, 18.39], [9.43, 6.31, 18.39], [6.29, 9.46, 18.39], [9.43, 0.0, 18.39], [11.0, 4.73, 19.79], [7.69, 1.58, 19.96], [8.03, 7.88, 19.96], [11.0, 11.04, 20.13], [9.43, 9.46, 21.53], [6.29, 0.0, 21.53], [9.43, 3.15, 21.53], [6.29, 6.31, 21.53], [7.86, 11.04, 22.93], [10.83, 7.88, 23.1], [11.17, 1.58, 23.1], [7.86, 4.73, 23.27], [6.31, 3.07, 24.69], [9.24, 6.46, 24.63], [6.4, 9.41, 24.71], [9.5, 12.48, 24.71], [10.95, 4.81, 25.66], [7.61, 1.31, 26.24], [7.99, 7.84, 26.53], [11.02, 10.85, 26.56], [10.14, 8.67, 27.95], [6.16, 12.42, 28.03], [9.16, 3.39, 27.3], [5.48, 7.16, 27.84], [11.09, 2.19, 28.91], [6.83, 4.52, 28.68], [6.02, 1.46, 40.75], [3.31, 12.28, 40.74], [8.86, 11.92, 39.94], [4.92, 10.74, 39.95], [6.54, 12.44, 39.65], [9.24, 1.62, 39.64], [6.71, 2.83, 37.71], [4.0, 1.04, 37.71], [7.49, 9.41, 37.18], [6.26, 0.56, 37.18], [5.78, 10.94, 36.57], [8.51, 0.11, 36.57], [6.0, 1.36, 34.8], [3.28, 12.15, 34.76], [8.78, 11.94, 34.15], [5.05, 10.67, 34.36], [6.5, 12.38, 33.64], [9.24, 1.59, 33.6], [6.67, 2.87, 31.85], [4.01, 0.86, 31.84], [7.38, 9.54, 31.25], [6.3, 0.58, 31.42], [5.94, 11.07, 30.04], [8.47, 0.24, 30.6], [8.54, 6.51, 40.75], [5.83, 4.71, 40.74], [11.37, 4.35, 39.94], [7.44, 3.17, 39.95], [9.05, 4.87, 39.65], [11.76, 6.67, 39.64], [9.22, 7.88, 37.71], [6.51, 6.09, 37.71], [10.0, 1.85, 37.18], [8.78, 5.61, 37.18], [8.29, 3.37, 36.57], [11.02, 5.16, 36.57], [8.48, 6.49, 34.77], [5.78, 4.65, 34.82], [11.27, 4.4, 34.26], [7.5, 3.13, 34.2], [9.0, 4.9, 33.64], [11.72, 6.7, 33.67], [9.06, 7.98, 31.24], [6.52, 6.18, 31.72], [10.06, 1.84, 31.34], [8.79, 5.7, 31.4], [8.22, 3.49, 30.65], [11.0, 5.3, 30.8], [0.99, 3.98, 40.75], [10.86, 2.19, 40.74], [3.83, 1.83, 39.94], [12.47, 0.65, 39.95], [1.51, 2.35, 39.65], [4.21, 4.14, 39.64], [1.68, 5.35, 37.71], [11.54, 3.56, 37.71], [2.46, 11.94, 37.18], [1.23, 3.09, 37.18], [0.75, 0.85, 36.57], [3.48, 2.64, 36.57], [0.97, 3.89, 34.8], [10.8, 2.08, 34.79], [3.76, 1.81, 34.2], [12.54, 0.55, 34.15], [1.49, 2.3, 33.65], [4.2, 4.1, 33.69], [1.77, 5.3, 31.86], [11.41, 3.66, 31.99], [2.41, 11.86, 31.24], [1.15, 3.07, 31.45], [0.82, 0.88, 30.61], [3.56, 2.52, 30.7], [3.51, 9.03, 40.75], [0.8, 7.24, 40.74], [6.34, 6.88, 39.94], [2.41, 5.7, 39.95], [4.02, 7.39, 39.65], [6.73, 9.19, 39.64], [4.19, 10.4, 37.71], [1.48, 8.61, 37.71], [4.97, 4.37, 37.18], [3.75, 8.13, 37.18], [3.26, 5.89, 36.57], [5.99, 7.68, 36.57], [3.48, 8.97, 34.71], [0.74, 7.2, 34.81], [6.22, 6.93, 34.17], [2.48, 5.66, 34.19], [3.98, 7.4, 33.53], [6.67, 9.21, 33.55], [3.95, 10.34, 30.07], [1.45, 8.61, 31.62], [4.95, 4.43, 31.49], [3.67, 8.1, 31.2], [3.32, 5.82, 30.59], [5.9, 7.8, 30.65], [11.05, 11.55, 40.75], [8.34, 9.76, 40.74], [1.31, 9.4, 39.94], [9.95, 8.22, 39.95], [11.57, 9.91, 39.65], [1.7, 11.71, 39.64], [11.74, 0.31, 37.71], [9.03, 11.13, 37.71], [12.52, 6.89, 37.18], [11.29, 10.66, 37.18], [10.81, 8.42, 36.57], [0.96, 10.2, 36.57], [11.03, 11.45, 34.76], [8.29, 9.7, 34.71], [1.23, 9.41, 34.14], [10.02, 8.19, 34.28], [11.52, 9.86, 33.59], [1.75, 11.61, 33.54], [11.81, 0.27, 31.78], [8.97, 11.21, 31.71], [12.58, 6.83, 31.52], [11.28, 10.68, 31.32], [10.72, 8.69, 30.26], [0.89, 10.24, 30.5]], "largest_force_eV_per_A": 0.023}, "notes_on_the_results": {"known_limit": "Against measurements of liquid metals on crystals with a gap, this method's works of separation did worse than predicting no change. They are those of ideal, clean faces, and can be many times the measured ones, above all on diamond, SiC and nitrides. Our DFT code often warns that a k-mesh, which is shifted off Γ, lacks the crystal's symmetry. For 107 bulk crystals with that warning, the HSE06 gaps were within 0.1 eV of VASP's. Its effect on the slabs is untested. ", "warnings": ["ZnSnSb₂'s bare levels, and so the dipole, are those of its partly filled plane, and may be far from a real surface's. So may the line-up, where the crystals hardly bond.", "r²SCAN all but closes ZnSnSb₂'s gap, so its edges are less sure.", "The joined cell has rearranged, moving an atom of Sb in ZnSnSb₂ by 1.4 Å and an atom of S in CuS₂ by 1.7 Å, and another search could end elsewhere.", "Alone, the slab of ZnSnSb₂ has rearranged, moving an atom of Zn by 1.3 Å. Its bare levels are that slab's, and the work is measured against it."]}, "run_times": ["structure search with the learned potential PET-MAD and D3 (232 atoms): 622 s on 16 vCPUs (AMD EPYC).", "r²SCAN+rVV10 potentials and edges of a bulk crystal in our DFT code (8 atoms): 10 s on 16 vCPUs (AMD EPYC).", "HSE06 band edges of a bulk crystal in our DFT code (8 atoms): 34 s on 16 vCPUs (Intel Xeon).", "r²SCAN+rVV10 relaxation of a slab in our DFT code, 3 runs (112 to 232 atoms): 139 to 1,555 s each on 16 vCPUs (AMD EPYC, Intel Xeon).", "r²SCAN+rVV10 single point of a slab in our DFT code, 3 runs (112 to 232 atoms): 108 to 662 s each on 16 vCPUs (Intel Xeon)."]}